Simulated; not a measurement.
{"title": "A surface atom desorbs with its end groups (the surface: diamond(111), with one F on each top C atom; the site: 1; the atom's end groups: F₂; the atom's bonds to the solid: 2; the earlier steps: 1 × F₂; what leaves with it: F₂)", "sort": "a surface atom desorbs with its end groups", "series": [{"series": "A surface atom desorbs with its end groups (the atom's end groups: F₂; the atom's bonds to the solid: 2; the earlier steps: 1 × F₂; what leaves with it: F₂)", "what_changes": "the surface and its site", "here": "diamond(111), with one F on each top C atom; site 1; (*C)₂CF₂"}], "method": "The structures were to be converged with r²SCAN+rVV10 on a slab, in VASP 6.6.1, after any search for them with a learned potential.", "no_result": "The potential found no product of an earlier step that holds together. ", "run_times": ["r²SCAN+rVV10 relaxation in VASP, with the learned potential PET-MAD choosing the steps (128 atoms): 2,823 s on 32 vCPUs (AMD EPYC).", "r²SCAN+rVV10 single point in VASP, after a rough start in RPBE (128 atoms): 578 s on 32 vCPUs (AMD EPYC).", "search for the lowest product with the learned potential PET-MAD and D3(BJ) (130 atoms): 347 s on 16 vCPUs (AMD EPYC)."]}